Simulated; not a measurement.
{"formula": "La3Ni2Pt13", "space_group": "P6/mmm", "property": "orbital make-up of the electronic states", "method": {"name": "r²SCAN, with Löwdin's projections of the states", "program": "our DFT code", "known_error": "In our tests on 61 crystals, our DFT code and VASP agreed within 0.05 eV on a centre and 1 point on a share nine times in ten, but another choice of orbitals often changes a share by 10 to 60% of itself, and typically moves a centre by 0.1 eV, or by 0.3 for an early metal's d and 0.7 for a metal's p."}, "notes": ["Our DFT code projects the states on free atoms' orbitals, made orthogonal by Löwdin's method, and our own script averages over energy, so counts and shares are approximate.", "A shell's centre is the mean energy of the middle 80% of its filled states, over all its element's atoms, and its marks are the means around their 10% and 90% points. Its count includes its share of the bonds, so a formally empty shell has one too.", "Energies are from the Fermi level, and states are counted down to −12 eV, or −17 for La 5d. A shell may have gaps between its marks, so its centre is a mean and needn't be a level. Weight in a distant band can pull a mark far out, and the centre too.", "Densities of states are of both spins, and are converged to about 5%, except beside narrow peaks and in dips. Those at the Fermi level are averaged over about 0.1 eV, so beside a steep edge they take in its tail.", "The rest of the states lies in shells that aren't named, such as most elements' outer s, or in no orbital, as between the atoms. Most metals' empty p shells aren't projected on, so their neighbours' counts and shares take in part of that weight.", "The d shell of La is wide enough to take in part of the neighbours' states, so its weight in the filled states and at the Fermi level can be too high.", "The f shell of La is empty in the free atom, so its count is mixed in from other states, and its weight in the filled states and at the Fermi level depends much on the projection.", "These states are calculated without spin–orbit coupling, which would split Pt 5d."], "caution": "The crystal's structure or ground state is in some doubt; see the notes after the results.", "values": {"filled_shells": {"La 5d": {"electrons_per_atom": 2.0, "centre_eV": -3.36, "lower_mark_eV": -6.1, "upper_mark_eV": -0.9}, "La 4f": {"electrons_per_atom": 0.2, "centre_eV": -2.15, "lower_mark_eV": -4.9, "upper_mark_eV": -0.4}, "Ni 3d": {"electrons_per_atom": 8.8, "centre_eV": -1.66, "lower_mark_eV": -3.9, "upper_mark_eV": -0.6}, "Pt 5d": {"electrons_per_atom": 8.9, "centre_eV": -3.4, "lower_mark_eV": -5.7, "upper_mark_eV": -1.1}}, "states_at_the_fermi_level_per_eV_per_atom": 0.68, "mean_states_per_eV_per_atom_in_ranges_from_the_fermi_level": {"−1.5 to 0 eV": 1.17, "−0.3 to 0 eV": 0.66, "0 to 0.3 eV": 0.66, "0 to 1.5 eV": 0.46}, "shares_at_the_fermi_level_percent": {"Pt 5d": 65, "Ni 3d": 14, "La 5d": 5, "La 4f": 1, "the rest": 15}, "states_at_the_fermi_level_per_eV_per_atom_of_its_element": {"La 5d": 0.22, "La 4f": 0.056, "Ni 3d": 0.85, "Pt 5d": 0.61}}, "structure": {"cell": {"a": 5.398, "c": 12.879}, "sites": [["La", "1a", 0, 0, 0], ["La", "2e", 0, 0, 0.3321], ["Ni", "2c", "1/3", "2/3", 0], ["Pt", "3g", 0.5, 0, 0.5], ["Pt", "4h", "1/3", "2/3", 0.3282], ["Pt", "6i", 0.5, 0, 0.1551]], "relaxed_in": "r²SCAN", "starting_structure": "a guess, made by putting other elements into another crystal's structure, and relaxing or resizing it with learned potentials"}, "ground_state": {"method": "r²SCAN", "program": "our DFT code", "energy_above_hull_meV_per_atom": 0, "magnetic_order": "ferromagnetic", "kind_of_order_is_decided_in_this_method": false}, "notes_on_the_results": {"notes": ["Within 1.5 eV of the Fermi level the density of states, per eV and atom and averaged over about 0.1 eV, is highest (1.82) at the lower end of that range. Within 1.5 eV of the Fermi level it is lowest (0.27) at +0.85 eV.", "The remaining notes are on the crystal's structure and ground state.", "The magnetic order is undecided, since the lowest states are too close to rank with confidence. DFT often gives a metal weak moments that the real one lacks, so this one's may not be real."]}, "run_times": {"this_property": ["Our DFT code, r²SCAN single point with density of states (18 atoms, 192 k-points, 980-point k-mesh for the density of states, spin-polarised): 1.7 min on 16 vCPUs (Intel Xeon)."]}}